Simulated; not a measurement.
{"material": "amorphous Sr₄₉Si₃₅La₁₀Y₆ oxynitride with 28% N", "family": "silicate, aluminate and oxynitride glasses", "design": {"Al": 0, "Mg": 0, "Sr": 49, "La": 10, "Y": 6, "Sc": 0, "Ta": 0, "Ti": 0, "nitrogen": 28}, "nominal_atomic_percent": {"Sr": 21.73, "Si": 15.53, "La": 4.44, "Y": 2.66, "O": 40.06, "N": 15.58}, "method": "One small cell of this glass, which a learned potential quenched from the melt. r²SCAN in the DFT code relaxed the atoms without spin, in a cell whose volume the potential had set, and HSE06 was run on the result. A gap lies between a cell's highest filled and lowest empty levels at Γ, so tail and defect states count. The formation energy is from the elements' crystals and O₂ and N₂ molecules, with no correction. The quench is many orders of magnitude faster than any real melt's, and the glass has no hydrogen or pores, so a deposited film may be denser or lighter. This composition may crystallise, unmix or lose nitrogen when it is really melted.", "check_against_measurements": "None of these values has been checked against measurements.", "atoms_in_the_cell": {"La": 4, "N": 12, "O": 32, "Si": 12, "Sr": 17, "Y": 2}, "shows_crystalline_order": false, "formation_energy_ev_per_atom": -2.651, "r2scan_gap_ev": 2.317, "hse06_gap_ev": 3.12, "relaxation": {"converged": true, "steps": 7, "energy_change_ev": -0.17, "largest_force_left_ev_per_angstrom": 0.039}, "structure_from_the_learned_potential": {"cubic_cell_side_angstrom": 10.779, "positions_angstrom": {"La": [[7.924, 4.222, 5.936], [6.876, 0.36, 8.591], [1.873, 5.341, 10.219], [9.311, 0.951, 0.978]], "N": [[9.149, 2.94, 3.507], [8.64, 7.416, 9.659], [4.16, 4.862, 3.977], [2.528, 7.202, 3.752], [6.432, 3.226, 4.066], [1.19, 0.928, 9.673], [10.688, 6.267, 7.914], [5.198, 0.372, 6.798], [0.116, 8.847, 9.088], [7.796, 5.446, 8.363], [3.889, 2.293, 4.97], [2.443, 7.733, 1.002]], "O": [[2.449, 0.683, 6.697], [4.1, 5.468, 10.334], [5.903, 7.582, 8.587], [0.402, 2.68, 0.909], [1.204, 0.175, 1.428], [9.896, 4.957, 10.165], [1.32, 8.401, 6.722], [2.223, 3.764, 8.541], [3.764, 10.399, 4.546], [8.573, 6.07, 5.13], [7.509, 4.047, 1.653], [3.009, 2.061, 0.845], [6.557, 6.371, 0.085], [8.584, 9.886, 10.453], [3.84, 9.772, 9.846], [9.931, 2.62, 6.206], [2.375, 7.329, 8.828], [7.41, 9.234, 4.319], [0.092, 7.08, 2.522], [2.305, 5.436, 5.88], [9.312, 9.99, 2.599], [1.751, 5.193, 1.871], [5.636, 8.831, 1.422], [8.9, 0.587, 4.894], [7.194, 1.45, 2.143], [5.54, 4.103, 6.358], [8.579, 9.516, 7.825], [8.525, 1.829, 9.574], [4.437, 7.067, 5.699], [10.071, 9.084, 4.994], [5.672, 1.671, 9.918], [0.624, 1.507, 4.341]], "Si": [[9.878, 1.957, 4.669], [3.825, 0.782, 5.774], [1.725, 6.843, 2.274], [4.968, 3.627, 4.864], [7.084, 6.713, 9.349], [9.397, 5.98, 8.965], [7.546, 2.928, 2.855], [3.342, 6.119, 4.805], [1.5, 1.512, 0.445], [0.891, 7.652, 8.107], [8.931, 9.838, 4.165], [9.223, 8.956, 9.247]], "Sr": [[5.172, 4.93, 1.726], [4.961, 0.445, 1.011], [2.278, 3.013, 2.971], [3.474, 1.589, 8.849], [1.755, 3.13, 6.24], [9.953, 4.797, 1.883], [6.364, 0.716, 4.574], [0.191, 6.776, 5.193], [4.159, 5.489, 7.736], [4.797, 8.442, 3.643], [10.55, 2.875, 8.908], [8.004, 8.185, 1.41], [7.465, 7.792, 6.352], [7.07, 3.654, 10.084], [1.328, 9.781, 3.571], [0.093, 10.501, 6.972], [3.715, 8.976, 7.26]], "Y": [[1.735, 9.501, 10.481], [4.491, 7.762, 10.647]]}}, "structure_relaxed_by_dft": {"cubic_cell_side_angstrom": 10.779, "positions_angstrom": {"La": [[7.901, 4.247, 5.903], [6.898, 0.423, 8.526], [1.904, 5.336, 10.237], [9.335, 0.953, 0.976]], "N": [[9.145, 2.975, 3.561], [8.641, 7.415, 9.654], [4.175, 4.907, 3.914], [2.449, 7.219, 3.768], [6.423, 3.233, 4.057], [1.195, 0.921, 9.698], [10.663, 6.266, 7.886], [5.204, 0.408, 6.786], [0.143, 8.822, 9.087], [7.777, 5.453, 8.347], [3.869, 2.326, 4.969], [2.47, 7.695, 1.002]], "O": [[2.467, 0.648, 6.679], [4.117, 5.469, 10.309], [5.905, 7.582, 8.611], [0.41, 2.66, 0.911], [1.238, 0.174, 1.466], [9.866, 4.925, 10.124], [1.331, 8.393, 6.718], [2.264, 3.752, 8.518], [3.786, 10.417, 4.526], [8.52, 6.111, 5.121], [7.553, 4.022, 1.64], [3.029, 2.036, 0.859], [6.562, 6.365, 0.098], [8.669, 9.877, 10.504], [3.833, 9.772, 9.874], [9.933, 2.616, 6.243], [2.387, 7.294, 8.789], [7.407, 9.243, 4.345], [0.059, 7.069, 2.468], [2.244, 5.353, 5.783], [9.343, 10.002, 2.655], [1.725, 5.178, 1.9], [5.668, 8.829, 1.437], [8.848, 0.614, 4.922], [7.223, 1.455, 2.159], [5.502, 4.147, 6.327], [8.601, 9.557, 7.881], [8.562, 1.836, 9.565], [4.333, 7.062, 5.704], [10.053, 9.111, 5.049], [5.694, 1.69, 9.906], [0.597, 1.496, 4.356]], "Si": [[9.863, 1.962, 4.704], [3.835, 0.8, 5.76], [1.705, 6.836, 2.269], [4.951, 3.666, 4.836], [7.079, 6.703, 9.361], [9.38, 5.97, 8.94], [7.565, 2.935, 2.87], [3.286, 6.11, 4.768], [1.514, 1.496, 0.461], [0.899, 7.622, 8.095], [8.915, 9.862, 4.206], [9.254, 8.952, 9.272]], "Sr": [[5.184, 4.874, 1.666], [4.992, 0.429, 0.979], [2.251, 3.028, 2.987], [3.478, 1.598, 8.861], [1.717, 3.116, 6.263], [9.973, 4.785, 1.827], [6.318, 0.709, 4.492], [0.159, 6.791, 5.166], [4.092, 5.474, 7.72], [4.726, 8.407, 3.616], [10.592, 2.866, 8.917], [8.06, 8.17, 1.446], [7.528, 7.821, 6.404], [7.142, 3.642, 10.072], [1.301, 9.823, 3.603], [0.139, 10.489, 7.043], [3.706, 8.962, 7.263]], "Y": [[1.726, 9.489, 10.512], [4.51, 7.771, 10.655]]}}, "run_times": ["a learned potential's quench at 7 K/ps in LAMMPS, 4 melts to a run, 4 runs (399 to 401 atoms): 1,867 to 3,711 s each on 4 vCPUs (AMD EPYC).", "a learned potential's quench of 6 small cells in LAMMPS (79 atoms): 177 s on 4 vCPUs (AMD EPYC).", "r²SCAN relaxation, 6 runs (79 to 81 atoms): 59 to 203 s each on 16 vCPUs (Intel Xeon).", "r²SCAN single point, 6 runs (79 to 81 atoms): 9 to 22 s each on 16 vCPUs (Intel Xeon).", "HSE06 single point, 6 runs (79 to 81 atoms): 23 to 62 s each on 16 vCPUs (Intel Xeon)."]}